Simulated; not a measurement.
{"formula": "Rb2Ni3NpS6", "space_group": "Fmmm", "property": "orbital make-up of the electronic states", "method": {"name": "r²SCAN, with Löwdin's projections of the states", "program": "our DFT code", "known_error": "In our tests on 61 crystals, our DFT code and VASP agreed within 0.05 eV on a centre and 1 point on a share nine times in ten, but another choice of orbitals often changes a share by 10 to 60% of itself, and typically moves a centre by 0.1 eV, or by 0.3 for an early metal's d and 0.7 for a metal's p."}, "notes": ["Our DFT code projects the states on free atoms' orbitals, made orthogonal by Löwdin's method, and our own script averages over energy, so counts and shares are approximate.", "A shell's centre is the mean energy of the middle 80% of its filled states, over all its element's atoms, and its marks are the means around their 10% and 90% points. Its count includes its share of the bonds, so a formally empty shell has one too.", "Energies are from the valence-band top, and states are counted down to −12 eV, or −17 for Rb 4p, Np 6d and S 3p. A shell may have gaps between its marks, so its centre is a mean and needn't be a level. Weight in a distant band can pull a mark far out, and the centre too.", "In reality the 5f states of Np are much changed by spin–orbit coupling and by correlation, which are left out, so their figures are only a rough guide.", "The shares of the highest filled and the lowest empty state are means over any states that are degenerate with them. Those within 0.3 eV can differ, since a flatter band nearby can outweigh that state.", "The rest of the states lies in shells that aren't named, such as most elements' outer s, or in no orbital, as between the atoms. Most metals' empty p shells aren't projected on, so their neighbours' counts and shares take in part of that weight.", "The d shell of Np is wide enough to take in part of the neighbours' states, so its weight in the filled states can be too high.", "These states are calculated without spin–orbit coupling, which would split Rb 4p.", "The remaining notes are on the crystal's structure and ground state.", "A partly filled 5f shell has several states in r²SCAN, and a calculation can end in one that is up to 0.1 eV per atom above the lowest, with another gap and another ranking of the magnetic orders.", "The ground state's moments on neptunium are the spins alone, without the orbital moments that spin–orbit coupling brings. The real moments on neptunium, and their order, may be quite different, or they may vanish.", "r²SCAN puts the filled 5f levels of neptunium too high and the empty ones too low, so the real gap may be much wider than r²SCAN's.", "r²SCAN can choose the wrong magnetic order, or give one to a crystal that really has none."], "caution": "The crystal's structure or ground state is in some doubt; see the notes after the results.", "values": {"filled_shells": {"Rb 4p": {"electrons_per_atom": 6.0, "centre_eV": -11.1, "lower_mark_eV": -11.2, "upper_mark_eV": -11.0}, "Ni 3d": {"electrons_per_atom": 8.7, "centre_eV": -1.67, "lower_mark_eV": -4.1, "upper_mark_eV": -0.6}, "Np 6d": {"electrons_per_atom": 2.4, "centre_eV": null, "lower_mark_eV": null, "upper_mark_eV": -1.1}, "Np 5f": {"electrons_per_atom": 3.9, "centre_eV": -1.22, "lower_mark_eV": -2.6, "upper_mark_eV": -0.5}, "S 3p": {"electrons_per_atom": 4.7, "centre_eV": -3.31, "lower_mark_eV": -5.1, "upper_mark_eV": -1.1}}, "shares_within_0.3_eV_of_the_valence_band_top_percent": {"Ni 3d": 42, "S 3p": 32, "Np 5f": 21, "Np 6d": 3, "the rest": 2}, "shares_within_0.3_eV_of_the_conduction_band_bottom_percent": {"Np 5f": 71, "S 3p": 12, "Ni 3d": 12, "Np 6d": 3, "the rest": 2}, "shares_of_the_highest_filled_state_percent": {"S 3p": 36, "Ni 3d": 35, "Np 5f": 23, "Np 6d": 5, "the rest": 2}, "shares_of_the_lowest_empty_state_percent": {"Np 5f": 61, "Ni 3d": 20, "S 3p": 13, "Np 6d": 3, "the rest": 3}, "other_spins_edge_below_the_valence_band_top_eV": 0.23, "other_spins_edge_above_the_conduction_band_bottom_eV": 0.32, "top_and_bottom_have_opposite_spins": false}, "structure": {"cell": {"a": 9.477, "b": 14.446, "c": 16.547}, "sites": [["Rb", "8f", 0.25, 0.25, 0.25], ["Rb", "8h", 0, 0.2077, 0], ["Ni", "8g", 0.3133, 0, 0], ["Ni", "16n", 0.1562, 0, 0.1517], ["Np", "8i", 0, 0, 0.3317], ["S", "16m", 0, 0.1033, 0.1924], ["S", "32p", 0.2022, 0.104, 0.4033]], "relaxed_in": "r²SCAN", "starting_structure": "a guess, made by putting other elements into another crystal's structure, and relaxing or resizing it with learned potentials"}, "ground_state": {"method": "r²SCAN", "program": "our DFT code", "energy_above_hull_meV_per_atom": 6, "magnetic_order": "ferromagnetic", "kind_of_order_is_decided_in_this_method": false}, "notes_on_the_results": {"notes": ["Part of Np 6d lies far down, among the s bands, which pull its lower mark down to −13.0 eV, and can pull its centre too, which comes out at −4.67 eV, so neither is given as a value.", "The highest energy at which Rb 4p holds most of the states is −10.86 eV, and the next band begins 5.00 eV above that.", "The remaining notes are on the crystal's structure and ground state.", "The magnetic order is undecided, since an order that lay near or below parallel spins in rougher runs has no final run on this structure.", "A distortion to a lower symmetry shifts atoms by up to 0.04 Å, which is averaged out in the structure that is given."]}, "run_times": {"this_property": ["Our DFT code, r²SCAN single point with density of states (48 atoms, 48 k-points, 168-point k-mesh for the density of states, spin-polarised): 32 min on 16 vCPUs (Intel Xeon)."]}}